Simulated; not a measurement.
{"series": "Diffusion of Al in place of Ta, with one Ta vacancy, along grain boundaries of TaN (WC type)", "what_changes": "the boundary", "about": "These values are gathered from the members' own records, and the series may have further members that aren't given here. A pair of members is compared in the methods that have both. The methods disagree on it if two put it in opposite orders, each by more than any stated margin, and it's otherwise too close to tell if one is within that margin. Signs are counted likewise. A percentage is null where the mean size is within the margin. Agreement between methods doesn't show that they're right.", "quantities": [{"quantity": "migration barrier in the easiest direction, in eV", "methods_and_checks": ["r²SCAN forms and saddles in the DFT code, from a learned potential's search, with the other methods as single points on those structures, scaled to their own lattices. They're at 0 K, with one defect in a small periodic cell. Each migration barrier counts from the lowest state in its own cell, so a boundary that binds the mover can have a higher one than the crystal and still carry more. A migration barrier leaves out the cost of forming the defect. No antisites were sought. Too few measurements could be compared to pass or fail our migration barriers in conducting compounds. The mean error of r²SCAN was 1.56 eV for 3 loosely measured activation energies of guests in films of TiN (205% of their size, with all of ours too high). Such measurements disagree widely, and a film may have open gaps between its grains."], "members": [{"member": "(0001) twin boundary", "r²SCAN": 3.46, "PBEsol": 3.52, "RPBE": 3.26}, {"member": "(10-12) twin boundary", "note": "For Al in place of Ta, with one Ta vacancy, at the boundary: it probably lies lower just beyond the searched zone, so it may not stay at the boundary.", "r²SCAN": 3.1, "PBEsol": 3.06, "RPBE": 2.83}, {"member": "(10-11) twin boundary", "r²SCAN": 2.74, "PBEsol": 2.76, "RPBE": 2.54}, {"member": "Σ7 (21-30) twin boundary", "r²SCAN": 3.67, "PBEsol": 3.5, "RPBE": 3.39}, {"member": "Σ13 (31-40) twin boundary", "r²SCAN": 2.9, "PBEsol": 2.74, "RPBE": 2.52}, {"member": "(10-13) twin boundary", "r²SCAN": 2.51, "PBEsol": 2.51, "RPBE": 2.3}, {"member": "(11-21) twin boundary", "r²SCAN": 3.12, "PBEsol": 3.01, "RPBE": 2.84}, {"member": "(11-22) twin boundary", "r²SCAN": 2.63, "PBEsol": 2.26, "RPBE": 2.51}], "agreement": {"margin": 0.05, "all methods": {"on_each_member's_sign": {"agree": 8, "disagree": 0}, "on_each_pair's_order": {"agree": 22, "disagree": 1, "too_close_to_tell": 5}}, "PBEsol against r²SCAN": {"on_each_member's_sign": {"agree": 8, "disagree": 0}, "on_each_pair's_order": {"agree": 24, "disagree": 1, "too_close_to_tell": 3}, "mean_difference": -0.0963, "mean_absolute_difference_as_percent_of_the_mean_size": 3.9, "mean_absolute_difference_in_changes_between_members_as_percent_of_their_mean_size": 33.1}, "RPBE against r²SCAN": {"on_each_member's_sign": {"agree": 8, "disagree": 0}, "on_each_pair's_order": {"agree": 24, "disagree": 0, "too_close_to_tell": 4}, "mean_difference": -0.243, "mean_absolute_difference_as_percent_of_the_mean_size": 8.0, "mean_absolute_difference_in_changes_between_members_as_percent_of_their_mean_size": 18.5}}}, {"quantity": "segregation energy of the lowest state, in eV (negative where it's bound)", "methods_and_checks": [{"for": ["(0001) twin boundary"], "about": "r²SCAN forms and saddles in the DFT code, from a learned potential's search, with the other methods as single points on those structures, scaled to their own lattices. They're at 0 K, with one defect in a small periodic cell. Each migration barrier counts from the lowest state in its own cell, so a boundary that binds the mover can have a higher one than the crystal and still carry more. A migration barrier leaves out the cost of forming the defect. No antisites were sought. Too few measurements could be compared to pass or fail our migration barriers in conducting compounds. The mean error of r²SCAN was 1.56 eV for 3 loosely measured activation energies of guests in films of TiN (205% of their size, with all of ours too high). Such measurements disagree widely, and a film may have open gaps between its grains."}, {"for": ["(10-12) twin boundary", "(10-11) twin boundary", "Σ7 (21-30) twin boundary", "Σ13 (31-40) twin boundary", "(10-13) twin boundary", "(11-21) twin boundary", "(11-22) twin boundary"], "about": "r²SCAN forms and saddles in the DFT code, from a learned potential's search, with the other methods as single points on those structures, scaled to their own lattices. They're at 0 K, with one defect in a small periodic cell. Each migration barrier counts from the lowest state in its own cell, so a boundary that binds the mover can have a higher one than the crystal and still carry more. A migration barrier leaves out the cost of forming the defect. No antisites were sought. Too few measurements could be compared to pass or fail our migration barriers in conducting compounds. The mean error of r²SCAN was 1.56 eV for 3 loosely measured activation energies of guests in films of TiN (205% of their size, with all of ours too high). Such measurements disagree widely, and a film may have open gaps between its grains. The perfect crystal's energy, from which a segregation energy counts, is corrected to a cell of 432 sites, by r²SCAN's change there, in every method. "}], "members": [{"member": "(0001) twin boundary", "note": "For Al in place of Ta, with one Ta vacancy, in the perfect crystal: the final single point at its lowest form is magnetic, which lowers it by 0.06 eV in r²SCAN, and it wasn't relaxed in that state. For Al in place of Ta, with one Ta vacancy, in the perfect crystal: the final single point at its highest point in any direction is magnetic, which lowers it by 0.09 eV in r²SCAN, and it wasn't relaxed in that state.", "r²SCAN": -1.31, "PBEsol": -1.42, "RPBE": -1.33}, {"member": "(10-12) twin boundary", "note": "For Al in place of Ta, with one Ta vacancy, at the boundary: it probably lies lower just beyond the searched zone, so it may not stay at the boundary. For Al in place of Ta, with one Ta vacancy, in the perfect crystal: the final single point at its lowest form is magnetic, which lowers it by 0.06 eV in r²SCAN, and it wasn't relaxed in that state. For Al in place of Ta, with one Ta vacancy, in the perfect crystal: the final single point at its highest point in any direction is magnetic, which lowers it by 0.09 eV in r²SCAN, and it wasn't relaxed in that state.", "r²SCAN": -1.53, "PBEsol": -0.97, "RPBE": -1.15}, {"member": "(10-11) twin boundary", "note": "For Al in place of Ta, with one Ta vacancy, in the perfect crystal: the final single point at its lowest form is magnetic, which lowers it by 0.06 eV in r²SCAN, and it wasn't relaxed in that state. For Al in place of Ta, with one Ta vacancy, in the perfect crystal: the final single point at its highest point in any direction is magnetic, which lowers it by 0.09 eV in r²SCAN, and it wasn't relaxed in that state.", "r²SCAN": -1.81, "PBEsol": -1.74, "RPBE": -1.69}, {"member": "Σ7 (21-30) twin boundary", "note": "For Al in place of Ta, with one Ta vacancy, in the perfect crystal: the final single point at its lowest form is magnetic, which lowers it by 0.06 eV in r²SCAN, and it wasn't relaxed in that state. For Al in place of Ta, with one Ta vacancy, in the perfect crystal: the final single point at its highest point in any direction is magnetic, which lowers it by 0.09 eV in r²SCAN, and it wasn't relaxed in that state.", "r²SCAN": -1.44, "PBEsol": -1.0, "RPBE": -1.09}, {"member": "Σ13 (31-40) twin boundary", "note": "For Al in place of Ta, with one Ta vacancy, in the perfect crystal: the final single point at its lowest form is magnetic, which lowers it by 0.06 eV in r²SCAN, and it wasn't relaxed in that state. For Al in place of Ta, with one Ta vacancy, in the perfect crystal: the final single point at its highest point in any direction is magnetic, which lowers it by 0.09 eV in r²SCAN, and it wasn't relaxed in that state.", "r²SCAN": -2.01, "PBEsol": -1.7, "RPBE": -1.8}, {"member": "(10-13) twin boundary", "note": "For Al in place of Ta, with one Ta vacancy, in the perfect crystal: the final single point at its lowest form is magnetic, which lowers it by 0.06 eV in r²SCAN, and it wasn't relaxed in that state. For Al in place of Ta, with one Ta vacancy, in the perfect crystal: the final single point at its highest point in any direction is magnetic, which lowers it by 0.09 eV in r²SCAN, and it wasn't relaxed in that state.", "r²SCAN": -2.85, "PBEsol": -2.91, "RPBE": -2.46}, {"member": "(11-21) twin boundary", "note": "For Al in place of Ta, with one Ta vacancy, in the perfect crystal: the final single point at its lowest form is magnetic, which lowers it by 0.06 eV in r²SCAN, and it wasn't relaxed in that state. For Al in place of Ta, with one Ta vacancy, in the perfect crystal: the final single point at its highest point in any direction is magnetic, which lowers it by 0.09 eV in r²SCAN, and it wasn't relaxed in that state.", "r²SCAN": -2.18, "PBEsol": -2.16, "RPBE": -1.96}, {"member": "(11-22) twin boundary", "note": "For Al in place of Ta, with one Ta vacancy, in the perfect crystal: the final single point at its lowest form is magnetic, which lowers it by 0.06 eV in r²SCAN, and it wasn't relaxed in that state. For Al in place of Ta, with one Ta vacancy, in the perfect crystal: the final single point at its highest point in any direction is magnetic, which lowers it by 0.09 eV in r²SCAN, and it wasn't relaxed in that state.", "r²SCAN": -2.91, "PBEsol": -2.56, "RPBE": -2.7}], "agreement": {"margin": 0.05, "all methods": {"on_each_member's_sign": {"agree": 8, "disagree": 0}, "on_each_pair's_order": {"agree": 23, "disagree": 3, "too_close_to_tell": 2}}, "PBEsol against r²SCAN": {"on_each_member's_sign": {"agree": 8, "disagree": 0}, "on_each_pair's_order": {"agree": 23, "disagree": 3, "too_close_to_tell": 2}, "mean_difference": 0.198, "mean_absolute_difference_as_percent_of_the_mean_size": 12.0, "mean_absolute_difference_in_changes_between_members_as_percent_of_their_mean_size": 41.3}, "RPBE against r²SCAN": {"on_each_member's_sign": {"agree": 8, "disagree": 0}, "on_each_pair's_order": {"agree": 26, "disagree": 2}, "mean_difference": 0.233, "mean_absolute_difference_as_percent_of_the_mean_size": 11.8, "mean_absolute_difference_in_changes_between_members_as_percent_of_their_mean_size": 22.5}}}, {"quantity": "migration barrier in the easiest direction less the perfect crystal's, in eV", "methods_and_checks": ["r²SCAN forms and saddles in the DFT code, from a learned potential's search, with the other methods as single points on those structures, scaled to their own lattices. They're at 0 K, with one defect in a small periodic cell. Each migration barrier counts from the lowest state in its own cell, so a boundary that binds the mover can have a higher one than the crystal and still carry more. A migration barrier leaves out the cost of forming the defect. No antisites were sought. Too few measurements could be compared to pass or fail our migration barriers in conducting compounds. The mean error of r²SCAN was 1.56 eV for 3 loosely measured activation energies of guests in films of TiN (205% of their size, with all of ours too high). Such measurements disagree widely, and a film may have open gaps between its grains."], "members": [{"member": "(0001) twin boundary", "note": "For Al in place of Ta, with one Ta vacancy, in the perfect crystal: the final single point at its lowest form is magnetic, which lowers it by 0.06 eV in r²SCAN, and it wasn't relaxed in that state. For Al in place of Ta, with one Ta vacancy, in the perfect crystal: the final single point at its highest point in any direction is magnetic, which lowers it by 0.09 eV in r²SCAN, and it wasn't relaxed in that state.", "r²SCAN": 0.07, "PBEsol": 0.12, "RPBE": 0.09}, {"member": "(10-12) twin boundary", "note": "For Al in place of Ta, with one Ta vacancy, at the boundary: it probably lies lower just beyond the searched zone, so it may not stay at the boundary. For Al in place of Ta, with one Ta vacancy, in the perfect crystal: the final single point at its lowest form is magnetic, which lowers it by 0.06 eV in r²SCAN, and it wasn't relaxed in that state. For Al in place of Ta, with one Ta vacancy, in the perfect crystal: the final single point at its highest point in any direction is magnetic, which lowers it by 0.09 eV in r²SCAN, and it wasn't relaxed in that state.", "r²SCAN": -0.29, "PBEsol": -0.33, "RPBE": -0.34}, {"member": "(10-11) twin boundary", "note": "For Al in place of Ta, with one Ta vacancy, in the perfect crystal: the final single point at its lowest form is magnetic, which lowers it by 0.06 eV in r²SCAN, and it wasn't relaxed in that state. For Al in place of Ta, with one Ta vacancy, in the perfect crystal: the final single point at its highest point in any direction is magnetic, which lowers it by 0.09 eV in r²SCAN, and it wasn't relaxed in that state.", "r²SCAN": -0.65, "PBEsol": -0.63, "RPBE": -0.62}, {"member": "Σ7 (21-30) twin boundary", "note": "For Al in place of Ta, with one Ta vacancy, in the perfect crystal: the final single point at its lowest form is magnetic, which lowers it by 0.06 eV in r²SCAN, and it wasn't relaxed in that state. For Al in place of Ta, with one Ta vacancy, in the perfect crystal: the final single point at its highest point in any direction is magnetic, which lowers it by 0.09 eV in r²SCAN, and it wasn't relaxed in that state.", "r²SCAN": 0.28, "PBEsol": 0.11, "RPBE": 0.23}, {"member": "Σ13 (31-40) twin boundary", "note": "For Al in place of Ta, with one Ta vacancy, in the perfect crystal: the final single point at its lowest form is magnetic, which lowers it by 0.06 eV in r²SCAN, and it wasn't relaxed in that state. For Al in place of Ta, with one Ta vacancy, in the perfect crystal: the final single point at its highest point in any direction is magnetic, which lowers it by 0.09 eV in r²SCAN, and it wasn't relaxed in that state.", "r²SCAN": -0.5, "PBEsol": -0.65, "RPBE": -0.64}, {"member": "(10-13) twin boundary", "note": "For Al in place of Ta, with one Ta vacancy, in the perfect crystal: the final single point at its lowest form is magnetic, which lowers it by 0.06 eV in r²SCAN, and it wasn't relaxed in that state. For Al in place of Ta, with one Ta vacancy, in the perfect crystal: the final single point at its highest point in any direction is magnetic, which lowers it by 0.09 eV in r²SCAN, and it wasn't relaxed in that state.", "r²SCAN": -0.88, "PBEsol": -0.88, "RPBE": -0.86}, {"member": "(11-21) twin boundary", "note": "For Al in place of Ta, with one Ta vacancy, in the perfect crystal: the final single point at its lowest form is magnetic, which lowers it by 0.06 eV in r²SCAN, and it wasn't relaxed in that state. For Al in place of Ta, with one Ta vacancy, in the perfect crystal: the final single point at its highest point in any direction is magnetic, which lowers it by 0.09 eV in r²SCAN, and it wasn't relaxed in that state.", "r²SCAN": -0.27, "PBEsol": -0.38, "RPBE": -0.32}, {"member": "(11-22) twin boundary", "note": "For Al in place of Ta, with one Ta vacancy, in the perfect crystal: the final single point at its lowest form is magnetic, which lowers it by 0.06 eV in r²SCAN, and it wasn't relaxed in that state. For Al in place of Ta, with one Ta vacancy, in the perfect crystal: the final single point at its highest point in any direction is magnetic, which lowers it by 0.09 eV in r²SCAN, and it wasn't relaxed in that state.", "r²SCAN": -0.76, "PBEsol": -1.13, "RPBE": -0.65}], "agreement": {"margin": 0.05, "all methods": {"on_each_member's_sign": {"agree": 8, "disagree": 0}, "on_each_pair's_order": {"agree": 22, "disagree": 1, "too_close_to_tell": 5}}, "PBEsol against r²SCAN": {"on_each_member's_sign": {"agree": 8, "disagree": 0}, "on_each_pair's_order": {"agree": 24, "disagree": 1, "too_close_to_tell": 3}, "mean_difference": -0.0963, "mean_absolute_difference_as_percent_of_the_mean_size": 24.6, "mean_absolute_difference_in_changes_between_members_as_percent_of_their_mean_size": 32.4}, "RPBE against r²SCAN": {"on_each_member's_sign": {"agree": 8, "disagree": 0}, "on_each_pair's_order": {"agree": 24, "disagree": 0, "too_close_to_tell": 4}, "mean_difference": -0.0138, "mean_absolute_difference_as_percent_of_the_mean_size": 12.7, "mean_absolute_difference_in_changes_between_members_as_percent_of_their_mean_size": 17.8}}}, {"quantity": "activation energy of that mover's dilute flux in the easiest direction less the perfect crystal's, in eV (with the segregation energy counted)", "methods_and_checks": [{"for": ["(0001) twin boundary"], "about": "r²SCAN forms and saddles in the DFT code, from a learned potential's search, with the other methods as single points on those structures, scaled to their own lattices. They're at 0 K, with one defect in a small periodic cell. Each migration barrier counts from the lowest state in its own cell, so a boundary that binds the mover can have a higher one than the crystal and still carry more. A migration barrier leaves out the cost of forming the defect. No antisites were sought. Too few measurements could be compared to pass or fail our migration barriers in conducting compounds. The mean error of r²SCAN was 1.56 eV for 3 loosely measured activation energies of guests in films of TiN (205% of their size, with all of ours too high). Such measurements disagree widely, and a film may have open gaps between its grains."}, {"for": ["(10-12) twin boundary", "(10-11) twin boundary", "Σ7 (21-30) twin boundary", "Σ13 (31-40) twin boundary", "(10-13) twin boundary", "(11-21) twin boundary", "(11-22) twin boundary"], "about": "r²SCAN forms and saddles in the DFT code, from a learned potential's search, with the other methods as single points on those structures, scaled to their own lattices. They're at 0 K, with one defect in a small periodic cell. Each migration barrier counts from the lowest state in its own cell, so a boundary that binds the mover can have a higher one than the crystal and still carry more. A migration barrier leaves out the cost of forming the defect. No antisites were sought. Too few measurements could be compared to pass or fail our migration barriers in conducting compounds. The mean error of r²SCAN was 1.56 eV for 3 loosely measured activation energies of guests in films of TiN (205% of their size, with all of ours too high). Such measurements disagree widely, and a film may have open gaps between its grains. The perfect crystal's energy, from which a segregation energy counts, is corrected to a cell of 432 sites, by r²SCAN's change there, in every method. "}], "members": [{"member": "(0001) twin boundary", "note": "For Al in place of Ta, with one Ta vacancy, in the perfect crystal: the final single point at its lowest form is magnetic, which lowers it by 0.06 eV in r²SCAN, and it wasn't relaxed in that state. For Al in place of Ta, with one Ta vacancy, in the perfect crystal: the final single point at its highest point in any direction is magnetic, which lowers it by 0.09 eV in r²SCAN, and it wasn't relaxed in that state.", "r²SCAN": -1.25, "PBEsol": -1.3, "RPBE": -1.23}, {"member": "(10-12) twin boundary", "note": "For Al in place of Ta, with one Ta vacancy, at the boundary: it probably lies lower just beyond the searched zone, so it may not stay at the boundary. For Al in place of Ta, with one Ta vacancy, in the perfect crystal: the final single point at its lowest form is magnetic, which lowers it by 0.06 eV in r²SCAN, and it wasn't relaxed in that state. For Al in place of Ta, with one Ta vacancy, in the perfect crystal: the final single point at its highest point in any direction is magnetic, which lowers it by 0.09 eV in r²SCAN, and it wasn't relaxed in that state.", "r²SCAN": -1.82, "PBEsol": -1.3, "RPBE": -1.48}, {"member": "(10-11) twin boundary", "note": "For Al in place of Ta, with one Ta vacancy, in the perfect crystal: the final single point at its lowest form is magnetic, which lowers it by 0.06 eV in r²SCAN, and it wasn't relaxed in that state. For Al in place of Ta, with one Ta vacancy, in the perfect crystal: the final single point at its highest point in any direction is magnetic, which lowers it by 0.09 eV in r²SCAN, and it wasn't relaxed in that state.", "r²SCAN": -2.47, "PBEsol": -2.37, "RPBE": -2.31}, {"member": "Σ7 (21-30) twin boundary", "note": "For Al in place of Ta, with one Ta vacancy, in the perfect crystal: the final single point at its lowest form is magnetic, which lowers it by 0.06 eV in r²SCAN, and it wasn't relaxed in that state. For Al in place of Ta, with one Ta vacancy, in the perfect crystal: the final single point at its highest point in any direction is magnetic, which lowers it by 0.09 eV in r²SCAN, and it wasn't relaxed in that state.", "r²SCAN": -1.16, "PBEsol": -0.89, "RPBE": -0.85}, {"member": "Σ13 (31-40) twin boundary", "note": "For Al in place of Ta, with one Ta vacancy, in the perfect crystal: the final single point at its lowest form is magnetic, which lowers it by 0.06 eV in r²SCAN, and it wasn't relaxed in that state. For Al in place of Ta, with one Ta vacancy, in the perfect crystal: the final single point at its highest point in any direction is magnetic, which lowers it by 0.09 eV in r²SCAN, and it wasn't relaxed in that state.", "r²SCAN": -2.5, "PBEsol": -2.35, "RPBE": -2.44}, {"member": "(10-13) twin boundary", "note": "For Al in place of Ta, with one Ta vacancy, in the perfect crystal: the final single point at its lowest form is magnetic, which lowers it by 0.06 eV in r²SCAN, and it wasn't relaxed in that state. For Al in place of Ta, with one Ta vacancy, in the perfect crystal: the final single point at its highest point in any direction is magnetic, which lowers it by 0.09 eV in r²SCAN, and it wasn't relaxed in that state.", "r²SCAN": -3.73, "PBEsol": -3.79, "RPBE": -3.32}, {"member": "(11-21) twin boundary", "note": "For Al in place of Ta, with one Ta vacancy, in the perfect crystal: the final single point at its lowest form is magnetic, which lowers it by 0.06 eV in r²SCAN, and it wasn't relaxed in that state. For Al in place of Ta, with one Ta vacancy, in the perfect crystal: the final single point at its highest point in any direction is magnetic, which lowers it by 0.09 eV in r²SCAN, and it wasn't relaxed in that state.", "r²SCAN": -2.44, "PBEsol": -2.54, "RPBE": -2.28}, {"member": "(11-22) twin boundary", "note": "For Al in place of Ta, with one Ta vacancy, in the perfect crystal: the final single point at its lowest form is magnetic, which lowers it by 0.06 eV in r²SCAN, and it wasn't relaxed in that state. For Al in place of Ta, with one Ta vacancy, in the perfect crystal: the final single point at its highest point in any direction is magnetic, which lowers it by 0.09 eV in r²SCAN, and it wasn't relaxed in that state.", "r²SCAN": -3.67, "PBEsol": -3.69, "RPBE": -3.35}], "agreement": {"margin": 0.05, "all methods": {"on_each_member's_sign": {"agree": 8, "disagree": 0}, "on_each_pair's_order": {"agree": 23, "disagree": 1, "too_close_to_tell": 4}}, "PBEsol against r²SCAN": {"on_each_member's_sign": {"agree": 8, "disagree": 0}, "on_each_pair's_order": {"agree": 24, "disagree": 1, "too_close_to_tell": 3}, "mean_difference": 0.101, "mean_absolute_difference_as_percent_of_the_mean_size": 6.7, "mean_absolute_difference_in_changes_between_members_as_percent_of_their_mean_size": 20.9}, "RPBE against r²SCAN": {"on_each_member's_sign": {"agree": 8, "disagree": 0}, "on_each_pair's_order": {"agree": 25, "disagree": 0, "too_close_to_tell": 3}, "mean_difference": 0.223, "mean_absolute_difference_as_percent_of_the_mean_size": 9.3, "mean_absolute_difference_in_changes_between_members_as_percent_of_their_mean_size": 14.8}}}]}